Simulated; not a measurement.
{"formula": "Ba2RhNbO6", "space_group": "P6_3/mmc", "property": "lattice thermal conductivity", "of": {"temperature_K": 600}, "method": {"name": "the phonons' Boltzmann equation with three-phonon, four-phonon and isotope scattering, and wave-like tunnelling between branches, on forces from r²SCAN", "program": "The DFT code, phono3py 4.13 and FourPhonon 1.3, with our own scripts for the force constants", "known_error": "In our test of r²SCAN near 300 K on 44 crystals that are bonded in three dimensions, it lay typically 13% above single crystals' measured values and 50% above polycrystals', and one in ten was off by a factor of 2."}, "notes": ["The crystal is taken as perfectly ordered, and any mixing of its elements on one kind of site, as in a solid solution, would usually lower the conductivity, and greatly if their masses differ widely.", "The conductivity is a mean over directions, for the perfect lattice as it is at 0 K, whether or not that survives to this temperature.", "The force constants were fitted to the forces in 36 randomly displaced supercells, with Born charges found by perturbation theory with r²SCAN.", "The strongest bonds set the cubic forces' share, which says little of a loosely held atom.", "The carriers' medians are weighted by the heat that each mode carries, and that of the free path needn't be the product of the other two. These medians follow whichever modes still carry the heat, so more scattering can raise them.", "Branches are counted from the lowest at each wavevector.", "The phonons' mesh has 147 wavevectors, and a listed mode's share of the heat is that of all its equivalent wavevectors together. The modes nearest Γ also stand for the longer waves that the mesh misses, so their shares, and those of the lowest frequencies, depend on the mesh.", "Tunnelling between branches is in the conductivity, and is left out of the shares of the heat and of the medians.", "An element's sites are numbered in the order in which the structure lists them.", "Wavevectors q are in the reciprocal axes of the conventional cell.", "The remaining notes are on the crystal's structure and ground state.", "In our tests on compounds of Rh, Ir, Pd, Pt or Au with oxygen or a halogen, the gap in r²SCAN was typically 30 to 50% narrower than HSE06's, which may itself be too wide."], "values": {"conductivity_W_per_m_K": 2.5, "conductivity_by_axis_W_per_m_K": {"a": 2.5, "b": 2.5, "c": 2.6}, "isotopically_pure_conductivity_W_per_m_K": 2.5, "conductivity_in_100_nm_grains_W_per_m_K": 2.1, "conductivity_by_axis_within_one_100_nm_grain_W_per_m_K": {"a": 2.1, "b": 2.1, "c": 2.2}, "frequency_below_which_heat_is_carried_in_100_nm_grains_cm-1": {"50%": 66, "90%": 290}, "percent_of_heat_by_the_lowest_three_branches_in_100_nm_grains": 34, "lattice_thermal_diffusivity_mm2_per_s": 0.89, "isochoric_heat_capacity_MJ_per_m3_K": 2.83, "heat_carriers": {"median_free_path_nm": 16, "median_speed_km_per_s": 2.8, "median_lifetime_ps": 5.8, "percent_of_heat_capacity_that_carries_half_the_heat": 0.54}, "frequency_below_which_heat_is_carried_cm-1": {"50%": 65, "90%": 251}, "percent_of_heat_by_frequency_cm-1": {"0 to 50": 34, "50 to 100": 36, "100 to 150": 7, "150 to 200": 9, "200 to 250": 4, "250 to 300": 2, "300 to 350": 3, "350 to 400": 2, "over 400": 3}, "percent_of_heat_by_branch": {"1": 15, "2": 16, "3": 10, "4": 10, "5": 10, "6": 2, "7 to 120": 38}, "modes_that_carry_the_most_heat": [{"branch": 5, "at": "q = (1/7, 0, 1/3)", "equivalent_wavevectors": 12, "frequency_cm-1": 65, "speed_km_per_s": 4.9, "lifetime_ps": 6.6, "percent_of_heat": 9.1}, {"branch": 4, "at": "q = (1/7, 0, 0)", "equivalent_wavevectors": 6, "frequency_cm-1": 56, "speed_km_per_s": 5.3, "lifetime_ps": 6.6, "percent_of_heat": 6.6}, {"branch": 3, "at": "q = (0, 0, 1/3)", "equivalent_wavevectors": 2, "frequency_cm-1": 36, "speed_km_per_s": 5.9, "lifetime_ps": 24, "percent_of_heat": 6.0}, {"branch": 1, "at": "q = (1/7, 0, 1/3)", "equivalent_wavevectors": 12, "frequency_cm-1": 36, "speed_km_per_s": 2.9, "lifetime_ps": 13, "percent_of_heat": 6.0}, {"branch": 2, "at": "q = (1/7, 0, 1/3)", "equivalent_wavevectors": 12, "frequency_cm-1": 37, "speed_km_per_s": 3.0, "lifetime_ps": 11, "percent_of_heat": 5.9}, {"branch": 1, "at": "q = (1/7, 0, 0)", "equivalent_wavevectors": 6, "frequency_cm-1": 31, "speed_km_per_s": 3.1, "lifetime_ps": 13, "percent_of_heat": 4.5}, {"branch": 2, "at": "q = (1/7, 0, 0)", "equivalent_wavevectors": 6, "frequency_cm-1": 32, "speed_km_per_s": 3.1, "lifetime_ps": 12, "percent_of_heat": 4.4}, {"branch": 9, "at": "q = (1/7, 0, 1/3)", "equivalent_wavevectors": 12, "frequency_cm-1": 81, "speed_km_per_s": 3.3, "lifetime_ps": 4.7, "percent_of_heat": 1.9}], "heat_capacity_weighted_anharmonic_linewidth_percent_of_frequency": 3.5, "cubic_forces_at_classical_thermal_displacements_percent_of_harmonic": 20, "four_phonon_percent_of_heat_carrying_phonons_scattering": 13, "tunnelling_percent_of_conductivity": 27}, "structure": {"cell": {"a": 5.76, "c": 19.134}, "sites": [["Ba", "2a", 0, 0, 0], ["Ba", "2c", "1/3", "2/3", 0.25], ["Ba", "4f", "1/3", "2/3", 0.639], ["Rh", "4e", 0, 0, 0.1795], ["Nb", "4f", "1/3", "2/3", 0.0631], ["O", "6g", 0.5, 0, 0], ["O", "6h", 0.8485, 0.697, 0.25], ["O", "12k", 0.1713, 0.3426, 0.1191]], "relaxed_in": "r²SCAN", "starting_structure": "a guess, made by putting other elements into another crystal's structure, and relaxing or resizing it with learned potentials"}, "ground_state": {"method": "r²SCAN", "program": "dft", "energy_above_hull_meV_per_atom": 0, "magnetic_order": "none"}, "notes_on_the_results": {"notes": ["The conductivity would be 12% higher without four-phonon scattering, and unchanged in the relaxation-time approximation.", "Our own correction for the longest sound waves, which phono3py's mesh samples poorly, gives 12% of the conductivity.", "The grains' walls are taken to scatter every phonon. The conductivity in grains includes 0.69 W/(m K) of tunnelling, which was calculated again with the walls' scattering added to the modes' widths. The values by axis within one grain include tunnelling.", "Tunnelling isn't calculated again for the mean values without four-phonon scattering and with one isotope of each element, but is held at 0.69 W/(m K).", "By the fitted force constants, the lowest optical mode at Γ is 46 cm⁻¹, moving the atoms mostly perpendicular to c, with 48% of its kinetic energy on Ba (26% on Ba3 and 22% on Ba1), 22% on Nb, 19% on O (16% on O3) and 10% on Rh; and the lowest mode of the waves that double the cell, at A, is 28 cm⁻¹, moving the atoms mostly perpendicular to c, with 51% of its kinetic energy on Ba (26% on Ba3 and 14% on Ba1), 17% on Nb, 16% on O and 16% on Rh. Under 40 cm⁻¹ the fit can be off by tens of cm⁻¹, and can hide a weak instability. A mode can be low because its atoms are heavy, so these shares needn't show which atom is held most loosely.", "A separate calculation of its harmonic spectrum, by frozen waves, found no imaginary mode at its own wavevectors."]}, "run_times": {"this_property": ["Drawing of randomly displaced supercells: 3 s on 4 vCPUs (AMD EPYC).", "r²SCAN single point, 40 runs: from 13 s (120 atoms, 4 k-points) to 2.8 min (200 atoms, 8 k-points) on 16 vCPUs, summing to 35 min.", "r²SCAN DFPT permittivity and Born charges with their ground state (40 atoms, 50 k-points, further k-points of its own for the field's response): 64 s on 16 vCPUs (Intel Xeon).", "phono3py and FourPhonon, phonon Boltzmann transport with three-phonon scattering and randomly sampled four-phonon processes, after a fit of force constants to given forces (40 atoms, 147 three-phonon q-points): 6.1 min on 16 vCPUs (Intel Xeon).", "Together these used 11 vCPU-hours."]}}